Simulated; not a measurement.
{"formula": "Cs2NaYSb2", "space_group": "Ibam", "property": "lattice thermal conductivity", "of": {"temperature_K": 300}, "method": {"name": "the phonons' Boltzmann equation with three-phonon, four-phonon and isotope scattering, and wave-like tunnelling between branches, on forces from r²SCAN+rVV10", "program": "The DFT code, phono3py 4.13 and FourPhonon 1.3, with our own scripts for the force constants", "known_error": "In our test of r²SCAN near 300 K on 44 crystals that are bonded in three dimensions, it lay typically 13% above single crystals' measured values and 50% above polycrystals', and one in ten was off by a factor of 2."}, "notes": ["The crystal is taken as perfectly ordered, and any mixing of its elements on one kind of site, as in a solid solution, would usually lower the conductivity, and greatly if their masses differ widely.", "The conductivity is a mean over directions, for the perfect lattice as it is at 0 K, whether or not that survives to this temperature.", "The force constants were fitted to the forces in 118 randomly displaced supercells, with Born charges found by perturbation theory with r²SCAN.", "The strongest bonds set the cubic forces' share, which says little of a loosely held atom.", "The carriers' medians are weighted by the heat that each mode carries, and that of the free path needn't be the product of the other two. These medians follow whichever modes still carry the heat, so more scattering can raise them.", "The carriers' speed along a direction is only its part that way, and the figures that name no direction are of the mean.", "Branches are counted from the lowest at each wavevector.", "The phonons' mesh has 810 wavevectors, and a listed mode's share of the heat is that of all its equivalent wavevectors together. The modes nearest Γ also stand for the longer waves that the mesh misses, so their shares, and those of the lowest frequencies, depend on the mesh.", "Tunnelling between branches is in the conductivity, and is left out of the shares of the heat and of the medians.", "Wavevectors q are in the reciprocal axes of the conventional cell. After ≡ comes the shortest equivalent one.", "The values leave out spin–orbit coupling.", "The remaining notes are on the crystal's structure and ground state.", "The gap in r²SCAN+rVV10 is typically 20 to 30% too narrow, by our tests."], "structure": {"cell": {"a": 7.566, "b": 17.313, "c": 7.56}, "sites": [["Cs", "8j", 0.2158, 0.1799, 0], ["Na", "4a", 0, 0, 0.25], ["Y", "4b", 0.5, 0, 0.25], ["Sb", "8j", 0.2267, 0.4059, 0]], "relaxed_in": "r²SCAN+rVV10", "starting_structure": "a guess, made by putting other elements into another crystal's structure, and relaxing or resizing it with learned potentials"}, "values": {"conductivity_W_per_m_K": 1.2, "conductivity_by_axis_W_per_m_K": {"a": 1.2, "b": 0.72, "c": 1.5}, "isotopically_pure_conductivity_W_per_m_K": 1.2, "conductivity_in_100_nm_grains_W_per_m_K": 0.85, "conductivity_by_axis_within_one_100_nm_grain_W_per_m_K": {"a": 0.86, "b": 0.54, "c": 1.2}, "frequency_below_which_heat_is_carried_in_100_nm_grains_cm-1": {"50%": 31, "90%": 114}, "percent_of_heat_by_the_lowest_three_branches_in_100_nm_grains": 64, "lattice_thermal_diffusivity_mm2_per_s": 1.2, "isochoric_heat_capacity_MJ_per_m3_K": 0.98, "heat_carriers": {"median_free_path_nm": 26, "median_speed_km_per_s": 1.5, "median_lifetime_ps": 15, "percent_of_heat_capacity_that_carries_half_the_heat": 1.4}, "heat_carriers_along_the_best_direction": {"median_speed_km_per_s": 1.2, "median_lifetime_ps": 14, "percent_of_heat_capacity_that_carries_half_the_heat": 1.1}, "heat_carriers_along_the_worst_direction": {"median_speed_km_per_s": 0.85, "median_lifetime_ps": 15, "percent_of_heat_capacity_that_carries_half_the_heat": 0.68}, "frequency_below_which_heat_is_carried_cm-1": {"50%": 25, "90%": 70}, "percent_of_heat_by_frequency_cm-1": {"0 to 20": 39, "20 to 40": 35, "40 to 60": 12, "60 to 80": 6, "80 to 100": 1, "100 to 120": 0, "120 to 140": 1, "140 to 160": 1, "over 160": 5}, "percent_of_heat_by_branch": {"1": 27, "2": 26, "3": 20, "4": 1, "5": 1, "6": 1, "7 to 36": 25}, "modes_that_carry_the_most_heat": [{"branch": 2, "at": "q = (1/9, 0, 0)", "equivalent_wavevectors": 2, "frequency_cm-1": 9, "speed_km_per_s": 1.7, "lifetime_ps": 160, "percent_of_heat": 1.9}, {"branch": 2, "at": "q = (0, 0, 1/9)", "equivalent_wavevectors": 2, "frequency_cm-1": 9, "speed_km_per_s": 1.8, "lifetime_ps": 150, "percent_of_heat": 1.8}, {"branch": 3, "at": "q = (1/9, 1/5, 1/9)", "equivalent_wavevectors": 8, "frequency_cm-1": 21, "speed_km_per_s": 2.6, "lifetime_ps": 23, "percent_of_heat": 1.8}, {"branch": 3, "at": "q = (1/9, 0, 0)", "equivalent_wavevectors": 2, "frequency_cm-1": 14, "speed_km_per_s": 2.9, "lifetime_ps": 52, "percent_of_heat": 1.7}, {"branch": 3, "at": "q = (0, 0, 1/9)", "equivalent_wavevectors": 2, "frequency_cm-1": 15, "speed_km_per_s": 3.0, "lifetime_ps": 45, "percent_of_heat": 1.6}, {"branch": 2, "at": "q = (1/9, 1/5, 0)", "equivalent_wavevectors": 4, "frequency_cm-1": 9, "speed_km_per_s": 1.6, "lifetime_ps": 97, "percent_of_heat": 1.6}, {"branch": 3, "at": "q = (0, 1/5, 1/9)", "equivalent_wavevectors": 4, "frequency_cm-1": 17, "speed_km_per_s": 2.8, "lifetime_ps": 32, "percent_of_heat": 1.5}, {"branch": 3, "at": "q = (0, 1/5, 0)", "equivalent_wavevectors": 2, "frequency_cm-1": 10, "speed_km_per_s": 2.7, "lifetime_ps": 76, "percent_of_heat": 1.5}], "heat_capacity_weighted_anharmonic_linewidth_percent_of_frequency": 2.3, "cubic_forces_at_classical_thermal_displacements_percent_of_harmonic": 23, "four_phonon_percent_of_heat_carrying_phonons_scattering": 12, "tunnelling_percent_of_conductivity": 6}, "ground_state": {"method": "r²SCAN+rVV10", "program": "dft", "energy_above_hull_meV_per_atom": 0, "magnetic_order": "none"}, "notes_on_the_results": {"notes": ["The conductivity would be 15% higher without four-phonon scattering, and unchanged in the relaxation-time approximation.", "Our own correction for the longest sound waves, which phono3py's mesh samples poorly, gives 9% of the conductivity.", "The grains' walls are taken to scatter every phonon. The conductivity in grains includes 0.07 W/(m K) of tunnelling, which was calculated again with the walls' scattering added to the modes' widths. The values by axis within one grain include tunnelling.", "Tunnelling isn't calculated again for the mean values without four-phonon scattering and with one isotope of each element, but is held at 0.07 W/(m K).", "By the fitted force constants, the lowest optical mode at Γ is 41 cm⁻¹, with 82% of its kinetic energy on Cs and 17% on Sb; and the lowest mode of the waves that double the cell, at the zone-boundary point q = (0, 0, 1) ≡ (0, 1, 0), is 13 cm⁻¹, moving the atoms mostly along c, with 47% of its kinetic energy on Sb, 32% on Cs and 17% on Y. Under 40 cm⁻¹ the fit can be off by tens of cm⁻¹, and can hide a weak instability. A mode can be low because its atoms are heavy, so these shares needn't show which atom is held most loosely.", "A separate calculation of its harmonic spectrum, by frozen waves, found no imaginary mode at its own wavevectors."]}, "run_times": {"this_property": ["Drawing of randomly displaced supercells: 1 s on 4 vCPUs (Intel Xeon).", "r²SCAN+rVV10 single point, 122 runs: from 8 s (36 atoms, 4 k-points) to 1.8 min (60 atoms, 12 k-points) on 16 vCPUs, summing to 58 min.", "r²SCAN DFPT permittivity and Born charges with their ground state (12 atoms, 32 k-points, further k-points of its own for the field's response): 38 s on 16 vCPUs (Intel Xeon).", "phono3py and FourPhonon, phonon Boltzmann transport with three-phonon scattering and randomly sampled four-phonon processes, after a fit of force constants to given forces (12 atoms, 810 three-phonon q-points): 4.7 min on 16 vCPUs (AMD EPYC).", "Together these used 17 vCPU-hours."]}}